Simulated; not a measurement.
{"series": "Adsorption of W(NtBu)2(NMe2)2 on H-ended (100) faces", "what_changes": "the semiconductor", "about": "These values are gathered from the members' own records, and the series may have further members that aren't given here. A pair of members is compared in the methods that have both. The methods disagree on it if two put it in opposite orders, each by more than any stated margin, and it's otherwise too close to tell if one is within that margin. Signs are counted likewise. A percentage is null where the mean size is within the margin. Agreement between methods doesn't show that they're right.", "quantities": [{"quantity": "adsorption energy, in eV", "methods_and_checks": ["Plane-wave PAW DFT, with one adsorbate in a periodic slab's cell. A learned potential proposed the poses, r²SCAN+rVV10 relaxed the best, and the other functionals took its lowest structure, which they relaxed again on metals and left as it was elsewhere, so another form may be lower in them. Each value is for the lowest structure found in which the adsorbate stays whole, counted from the clean slab and the free adsorbate, and is negative for binding. A member that reacted in every start, or in effect in its lowest structure, is missing. Reactions weren't searched for and no barrier was calculated, so a member with no remark on a lower product may be only metastable too. Members can also differ in their cell, as each one's coverage shows, and unlike surfaces in their slab's thickness and in how fully they're ended."], "members": [{"member": "Si(100)-(2×1), with one H on each dimer atom", "note": "0.4 per nm²; no bond to the surface; its class is unchecked against measurements", "r²SCAN+rVV10": -0.68, "rev-vdW-DF2": -0.63, "RPBE-D3": -0.64, "HSE06-D3": -0.86, "ωB97M-V": -0.85}, {"member": "Si₀.₅Ge₀.₅(100)-(2×1), with one H on each dimer atom", "note": "0.4 per nm²; no bond to the surface; its class is unchecked against measurements", "r²SCAN+rVV10": -0.71, "rev-vdW-DF2": -0.63, "RPBE-D3": -0.67, "HSE06-D3": -0.91, "ωB97M-V": -0.88}, {"member": "Ge(100)-(2×1), with one H on each dimer atom", "note": "0.4 per nm²; no bond to the surface; its class is unchecked against measurements", "r²SCAN+rVV10": -0.73, "rev-vdW-DF2": -0.61, "RPBE-D3": -0.69, "HSE06-D3": -0.93, "ωB97M-V": -0.88}], "agreement": {"margin": 0.05, "all methods": {"on_each_member's_sign": {"agree": 3, "disagree": 0}, "on_each_pair's_order": {"agree": 0, "disagree": 0, "too_close_to_tell": 3}}, "rev-vdW-DF2 against r²SCAN+rVV10": {"on_each_member's_sign": {"agree": 3, "disagree": 0}, "on_each_pair's_order": {"agree": 0, "disagree": 0, "too_close_to_tell": 3}, "mean_difference": 0.0833, "mean_absolute_difference_as_percent_of_the_mean_size": 11.8, "mean_absolute_difference_in_changes_between_members_as_percent_of_their_mean_size": null}, "RPBE-D3 against r²SCAN+rVV10": {"on_each_member's_sign": {"agree": 3, "disagree": 0}, "on_each_pair's_order": {"agree": 0, "disagree": 0, "too_close_to_tell": 3}, "mean_difference": 0.04, "mean_absolute_difference_as_percent_of_the_mean_size": 5.7, "mean_absolute_difference_in_changes_between_members_as_percent_of_their_mean_size": null}, "HSE06-D3 against r²SCAN+rVV10": {"on_each_member's_sign": {"agree": 3, "disagree": 0}, "on_each_pair's_order": {"agree": 0, "disagree": 0, "too_close_to_tell": 3}, "mean_difference": -0.193, "mean_absolute_difference_as_percent_of_the_mean_size": 27.4, "mean_absolute_difference_in_changes_between_members_as_percent_of_their_mean_size": null}, "ωB97M-V against r²SCAN+rVV10": {"on_each_member's_sign": {"agree": 3, "disagree": 0}, "on_each_pair's_order": {"agree": 0, "disagree": 0, "too_close_to_tell": 3}, "mean_difference": -0.163, "mean_absolute_difference_as_percent_of_the_mean_size": 23.1, "mean_absolute_difference_in_changes_between_members_as_percent_of_their_mean_size": null}}}]}